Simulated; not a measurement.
{"material": "P-4m2 HgCdTe₂(112) [zincblende (110)] on R-3m RbSmSe₂(10-14)", "family": "junctions of semiconductors and insulators", "design": {"substrate": "RbSmSe2", "film": "HgCdTe2", "fit": 1}, "method": "One abrupt interface between two stoichiometric slabs in vacuum, at 0 K, with the film strained to the substrate. Indices are on the axes of each space group's standard setting. Each crystal was relaxed beforehand in r²SCAN+rVV10 in VASP. The learned potential PET-MAD ranked its faces and endings, and with D3 chose the arrangement, and but for magnetic metals and some other magnets set the film's thinning and inner displacements and each slab's far face, which DFT holds as they are. r²SCAN+rVV10 in our DFT code (PAW, 480 eV, dipole correction) relaxed up to 6 Å on each side of the interface, and the same atoms of each slab alone, for up to three pairs of endings. The values are those of the pair with the highest work of separation less the cost of its two cuts, which is the potential's less what the bare slabs gain in DFT. Band edges are those of the unstrained bulk crystals in HSE06, plus any spin–orbit shift from r²SCAN in VASP, lined up by the atoms' potentials in each slab's middle, and followed to the interface along any field there.", "check_against_measurements": {"summary": "The valence offsets were compared with published measurements on 103 pairs, whatever face was measured, and the conduction offsets on 40, many of them derived from measured gaps. They were 0.91 and 0.93 eV off (root mean square). Half of the valence offsets were within 0.38 eV, but 19 missed by over 1 eV, and the worst by 3.9 eV. Sorted afterwards, those with a face that is said to be made neutral by a partly filled plane, or with a warning of a field, did no better than predicting no change, and those with a gap of over 6 eV were about 1.2 eV off. The work and the dipole are unchecked. About a fifth of the library was added after this comparison: most of its magnets, ordered alloys and semimetals, every crystal of over 24 atoms, and those with Pr, Nd or a noble gas.", "properties": {"valence offset": {"bar": "missed, with a mean error in a change of 0.92 eV, against a bar of 0.35 and 1.76 for predicting no change", "least_change_taken_as_resolved": "0.95 eV"}, "conduction offset": {"bar": "missed, with a mean error in a change of 0.70 eV, against a bar of 0.35 and 1.42 for predicting no change", "least_change_taken_as_resolved": "0.95 eV"}}}, "known_limit": "Where our DFT code holds a lanthanide's 4f shell in the core, it uses pslibrary's PAW files with an added f projector. That projector was set by agreement with VASP, so a repeat in VASP isn't wholly independent.", "warnings": ["Spin–orbit coupling may close or invert HgCdTe₂'s gap, which these edges don't allow for, so they may be out by a few tenths of an eV.", "The 4f electrons of Sm are held in the core, as for a trivalent atom, by pslibrary's PAW files with an added f projector that was set by agreement with VASP.", "HgCdTe₂ is a small ordered cell, which stands for a crystal whose mixed atoms are usually disordered. Its gap and band edges may differ from a random one's by a few tenths of an eV.", "Nothing tests how far the two crystals would react in time, or whether this interface could be grown. Other faces, endings or oxygen contents can give very different values."], "substrate": {"formula": "RbSmSe2", "space_group": "R-3m", "lattice_lengths_A": [4.289, 4.289, 23.726], "face": "(10-14)", "cells_in_the_ending": 1, "outer_planes_before_relaxing": "RbSmSe, Se at 0.4 Å", "on_the_relaxed_bare_face": "each element's outermost atom lies at a depth of 0.0 Å for Rb, 0.0 Å for Se and 0.4 Å for Sm", "hse06_gap_eV": 2.51, "r2scan_rvv10_gap_without_spin_orbit_coupling_eV": 2.19, "spin_orbit_coupling_included": true, "bare_ionisation_energy_eV": 4.91, "bare_electron_affinity_eV": 2.4}, "film": {"formula": "HgCdTe2", "space_group": "P-4m2", "lattice_lengths_A": [4.609, 4.609, 6.555], "face": "(112)", "cells_in_the_ending": 1, "outer_planes_before_relaxing": "HgCdTe₂, HgCdTe₂ at 2.3 Å", "on_the_relaxed_bare_face": "each element's outermost atom lies at a depth of 0.0 Å for Te, 0.8 Å for Hg and 0.8 Å for Cd", "note": "The lattice lengths are the unstrained crystal's, and the bare levels the strained film's.", "hse06_gap_eV": 0.43, "r2scan_rvv10_gap_without_spin_orbit_coupling_eV": 0.29, "spin_orbit_coupling_included": true, "bare_ionisation_energy_eV": 5.15, "bare_electron_affinity_eV": 4.72}, "fit": "2 cells of HgCdTe₂(112) on 3 of RbSmSe₂(10-14), with [11-1] along [20-2-1], in 120.1 Å² and 152 atoms; the film is strained by +0.9% and −1.3% in the plane and +0.6% along its normal", "values": {"valence_offset_eV": 0.59, "conduction_offset_eV": -1.49, "work_of_separation_J_per_m2": 0.39, "shortest_distance_across_A": 2.69, "interface_dipole_eV": 0.84, "alignment": "straddling (type I), with the lower conduction edge in HgCdTe₂ and the higher valence edge in HgCdTe₂"}, "standard_errors": {}, "definitions": {"valence_offset_eV": "The film's valence edge less the substrate's.", "conduction_offset_eV": "The film's conduction edge less the substrate's.", "work_of_separation_J_per_m2": "The energy to part the interface into two relaxed slabs, with the film still strained.", "shortest_distance_across_A": "The shortest distance between an atom of the substrate and one of the film.", "interface_dipole_eV": "How far joining raises the film's levels against the substrate's, from where a common vacuum level puts them."}, "search": ["the learned potential PET-MAD, with D3's dispersion, relaxed 32 placings, and has a work of separation of 0.43 J/m² for this one", "RbSmSe₂ ends, before relaxing and in one cell of its face, in RbSmSe, Se at 0.4 Å", "HgCdTe₂ ends, before relaxing and in one cell of its face, in HgCdTe₂, HgCdTe₂ at 2.3 Å", "HgCdTe₂'s indices are on its ordered cell's axes, and its (112) is the (110) face of its parent zincblende", "the potential has no spin, and was given Y in place of Sm"], "other_endings": [], "bonding": "shortest distance across 2.69 Å (Cd–Se, the film's atom first); contacts within 1.17 times their covalent radii and 0.7 Å of both atoms' shortest: Cd–Se 1.7 per nm² at 2.69–2.73 Å, Te–Sm 1.7 per nm² at 3.30 Å, Te–Rb 3.3 per nm² at 3.42–4.11 Å", "structure": {"cell_A": [[0.0, 9.331, 0.0], [-12.867, 0.0, 0.0], [0.0, 0.0, 53.76]], "symbols": "Se Rb Sm Se Se Rb Sm Se Se Rb Sm Se Se Rb Sm Se Se Rb Sm Se Se Rb Sm Se Se Rb Sm Se Se Rb Sm Se Se Rb Sm Se Se Rb Sm Se Se Rb Sm Se Se Rb Sm Se Se Rb Sm Se Se Rb Sm Se Se Rb Sm Se Se Rb Sm Se Se Rb Sm Se Se Rb Sm Se Te Hg Cd Te Te Hg Cd Te Te Hg Cd Te Te Hg Cd Te Te Hg Cd Te Te Hg Cd Te Te Hg Cd Te Te Hg Cd Te Te Hg Cd Te Te Hg Cd Te Te Hg Cd Te Te Hg Cd Te Te Hg Cd Te Te Hg Cd Te Te Hg Cd Te Te Hg Cd Te Te Hg Cd Te Te Hg Cd Te Te Hg Cd Te Te Hg Cd Te", "substrate_atoms": 72, "positions_from_the_learned_potential_A": [[-4.29, 2.34, 6.87], [-6.43, 8.87, 6.89], [-6.43, 4.13, 7.34], [-8.58, 6.13, 7.31], [-6.43, 4.21, 10.08], [-8.58, 1.47, 10.15], [-8.58, 6.2, 10.18], [-6.44, 8.13, 10.39], [-4.29, 6.08, 13.08], [-6.43, 3.42, 13.28], [-6.43, 8.08, 13.28], [-8.58, 0.76, 13.48], [-6.43, 8.05, 16.22], [-8.58, 5.39, 16.43], [-8.58, 0.72, 16.43], [-6.43, 2.73, 16.63], [-4.28, 0.67, 19.28], [-6.41, 7.31, 19.51], [-6.44, 2.59, 19.5], [-8.58, 4.58, 19.71], [-6.37, 2.55, 22.31], [-8.59, 9.24, 22.54], [-8.43, 4.53, 22.57], [-6.38, 6.45, 22.69], [-12.87, 2.34, 6.87], [-2.14, 8.87, 6.89], [-2.15, 4.13, 7.34], [-4.29, 6.13, 7.31], [-2.15, 4.21, 10.08], [-4.29, 1.47, 10.15], [-4.29, 6.2, 10.18], [-2.15, 8.13, 10.39], [-0.0, 6.08, 13.08], [-2.14, 3.42, 13.28], [-2.14, 8.08, 13.28], [-4.29, 0.76, 13.48], [-2.14, 8.05, 16.22], [-4.29, 5.39, 16.43], [-4.29, 0.72, 16.43], [-2.14, 2.73, 16.63], [-12.85, 0.67, 19.29], [-2.18, 7.35, 19.61], [-2.14, 2.59, 19.53], [-4.27, 4.58, 19.6], [-2.21, 2.58, 22.37], [-4.39, 9.26, 23.43], [-4.35, 4.56, 22.34], [-2.27, 6.44, 22.87], [-8.58, 2.34, 6.87], [-10.72, 8.87, 6.89], [-10.72, 4.13, 7.34], [-0.0, 6.13, 7.31], [-10.72, 4.21, 10.08], [-0.0, 1.47, 10.15], [-0.0, 6.2, 10.18], [-10.72, 8.13, 10.39], [-8.58, 6.08, 13.08], [-10.72, 3.42, 13.28], [-10.72, 8.08, 13.28], [-12.87, 0.76, 13.48], [-10.72, 8.05, 16.22], [-12.87, 5.39, 16.43], [-12.87, 0.72, 16.43], [-10.72, 2.73, 16.63], [-8.6, 0.67, 19.27], [-10.7, 7.28, 19.64], [-10.72, 2.66, 19.55], [-0.01, 4.61, 19.8], [-10.7, 2.62, 22.42], [-12.78, 9.24, 22.64], [-0.04, 4.46, 22.65], [-10.67, 6.4, 23.12], [-10.77, 1.88, 46.89], [-5.6, 4.25, 46.08], [-5.61, 8.88, 46.05], [-10.71, 6.56, 46.85], [-7.74, 8.89, 44.28], [-9.42, 1.88, 44.44], [-9.32, 6.54, 44.39], [-7.72, 4.2, 44.28], [-10.89, 6.52, 42.01], [-6.06, 8.86, 42.01], [-6.05, 4.19, 42.0], [-10.88, 1.86, 42.0], [-7.67, 4.2, 39.69], [-9.27, 6.54, 39.68], [-9.27, 1.87, 39.68], [-7.67, 8.87, 39.67], [-10.89, 1.88, 37.36], [-6.06, 4.22, 37.36], [-6.05, 8.88, 37.35], [-10.88, 6.55, 37.35], [-7.67, 8.89, 35.04], [-9.27, 1.9, 35.03], [-9.27, 6.56, 35.03], [-7.67, 4.23, 35.03], [-10.89, 6.57, 32.72], [-6.06, 8.91, 32.71], [-6.05, 4.24, 32.71], [-10.88, 1.91, 32.7], [-7.67, 4.25, 30.39], [-9.27, 6.59, 30.39], [-9.27, 1.92, 30.38], [-7.67, 8.92, 30.38], [-10.93, 1.91, 28.14], [-6.1, 4.46, 28.06], [-6.02, 8.79, 28.09], [-10.81, 6.67, 28.01], [-7.57, 8.78, 25.73], [-8.82, 1.82, 26.31], [-9.43, 6.58, 25.55], [-7.74, 4.27, 25.65], [-4.34, 1.88, 46.89], [-12.04, 4.25, 46.08], [-12.04, 8.88, 46.05], [-4.28, 6.56, 46.85], [-1.31, 8.89, 44.28], [-2.99, 1.88, 44.44], [-2.89, 6.54, 44.39], [-1.29, 4.2, 44.28], [-4.45, 6.52, 42.01], [-12.49, 8.86, 42.01], [-12.49, 4.19, 42.0], [-4.45, 1.86, 42.0], [-1.24, 4.2, 39.69], [-2.84, 6.54, 39.68], [-2.84, 1.87, 39.68], [-1.23, 8.87, 39.67], [-4.45, 1.88, 37.36], [-12.49, 4.22, 37.36], [-12.49, 8.88, 37.35], [-4.45, 6.55, 37.35], [-1.24, 8.89, 35.04], [-2.84, 1.9, 35.03], [-2.84, 6.56, 35.03], [-1.23, 4.23, 35.03], [-4.45, 6.57, 32.72], [-12.49, 8.91, 32.71], [-12.49, 4.24, 32.71], [-4.45, 1.91, 32.7], [-1.24, 4.25, 30.39], [-2.84, 6.59, 30.39], [-2.84, 1.92, 30.38], [-1.23, 8.92, 30.38], [-4.61, 1.96, 28.11], [-12.33, 4.37, 28.24], [-12.49, 8.9, 28.11], [-4.28, 6.58, 27.85], [-1.16, 9.04, 25.8], [-2.45, 2.1, 26.44], [-2.4, 6.54, 25.64], [-0.83, 4.21, 25.74]], "relaxed_positions_A": [[-4.29, 2.34, 6.87], [-6.43, 8.87, 6.89], [-6.43, 4.13, 7.34], [-8.58, 6.13, 7.31], [-6.43, 4.21, 10.08], [-8.58, 1.47, 10.15], [-8.58, 6.2, 10.18], [-6.44, 8.13, 10.39], [-4.29, 6.08, 13.08], [-6.43, 3.42, 13.28], [-6.43, 8.08, 13.28], [-8.58, 0.76, 13.48], [-6.43, 8.05, 16.22], [-8.58, 5.39, 16.43], [-8.58, 0.72, 16.43], [-6.43, 2.73, 16.63], [-4.29, 0.65, 19.37], [-6.41, 7.35, 19.54], [-6.44, 2.61, 19.54], [-8.58, 4.66, 19.74], [-6.4, 2.57, 22.42], [-8.6, 9.29, 22.62], [-8.47, 4.6, 22.61], [-6.42, 6.56, 22.77], [-12.87, 2.34, 6.87], [-2.14, 8.87, 6.89], [-2.15, 4.13, 7.34], [-4.29, 6.13, 7.31], [-2.15, 4.21, 10.08], [-4.29, 1.47, 10.15], [-4.29, 6.2, 10.18], [-2.15, 8.13, 10.39], [0.0, 6.08, 13.08], [-2.14, 3.42, 13.28], [-2.14, 8.08, 13.28], [-4.29, 0.76, 13.48], [-2.14, 8.05, 16.22], [-4.29, 5.39, 16.43], [-4.29, 0.72, 16.43], [-2.14, 2.73, 16.63], [-12.85, 0.65, 19.36], [-2.18, 7.37, 19.62], [-2.15, 2.61, 19.58], [-4.28, 4.65, 19.67], [-2.21, 2.61, 22.49], [-4.39, 9.32, 23.42], [-4.37, 4.62, 22.45], [-2.26, 6.56, 22.96], [-8.58, 2.34, 6.87], [-10.72, 8.87, 6.89], [-10.72, 4.13, 7.34], [-0.0, 6.13, 7.31], [-10.72, 4.21, 10.08], [-0.0, 1.47, 10.15], [-0.0, 6.2, 10.18], [-10.72, 8.13, 10.39], [-8.58, 6.08, 13.08], [-10.72, 3.42, 13.28], [-10.72, 8.08, 13.28], [-12.87, 0.76, 13.48], [-10.72, 8.05, 16.22], [-12.87, 5.39, 16.43], [-12.87, 0.72, 16.43], [-10.72, 2.73, 16.63], [-8.61, 0.66, 19.34], [-10.71, 7.33, 19.64], [-10.73, 2.67, 19.58], [-0.01, 4.69, 19.84], [-10.71, 2.64, 22.52], [-12.8, 9.3, 22.7], [-0.03, 4.53, 22.71], [-10.68, 6.5, 23.3], [-10.76, 1.92, 47.0], [-5.59, 4.28, 46.19], [-5.59, 8.91, 46.16], [-10.7, 6.6, 46.96], [-7.73, 8.92, 44.4], [-9.4, 1.92, 44.55], [-9.3, 6.57, 44.5], [-7.7, 4.23, 44.39], [-10.87, 6.56, 42.12], [-6.04, 8.89, 42.12], [-6.03, 4.22, 42.11], [-10.86, 1.89, 42.11], [-7.65, 4.24, 39.8], [-9.26, 6.57, 39.79], [-9.25, 1.9, 39.79], [-7.65, 8.91, 39.78], [-10.87, 1.92, 37.48], [-6.04, 4.25, 37.47], [-6.03, 8.92, 37.46], [-10.86, 6.59, 37.46], [-7.65, 8.93, 35.15], [-9.26, 1.93, 35.15], [-9.25, 6.6, 35.14], [-7.65, 4.27, 35.14], [-10.87, 6.61, 32.83], [-6.04, 8.94, 32.82], [-6.03, 4.28, 32.82], [-10.86, 1.95, 32.81], [-7.65, 4.29, 30.5], [-9.26, 6.63, 30.5], [-9.25, 1.96, 30.49], [-7.65, 8.96, 30.49], [-10.89, 1.94, 28.24], [-6.07, 4.54, 28.17], [-6.02, 8.81, 28.18], [-10.8, 6.68, 28.14], [-7.54, 8.82, 25.83], [-8.73, 1.89, 26.45], [-9.39, 6.61, 25.66], [-7.65, 4.33, 25.79], [-4.32, 1.92, 47.0], [-12.02, 4.28, 46.19], [-12.03, 8.91, 46.16], [-4.26, 6.6, 46.96], [-1.29, 8.92, 44.4], [-2.97, 1.92, 44.55], [-2.87, 6.57, 44.5], [-1.27, 4.23, 44.39], [-4.44, 6.56, 42.12], [-12.47, 8.89, 42.12], [-12.47, 4.22, 42.11], [-4.43, 1.89, 42.11], [-1.22, 4.24, 39.8], [-2.82, 6.57, 39.79], [-2.82, 1.9, 39.79], [-1.21, 8.91, 39.78], [-4.44, 1.92, 37.48], [-12.47, 4.25, 37.47], [-12.47, 8.92, 37.46], [-4.43, 6.59, 37.46], [-1.22, 8.93, 35.15], [-2.82, 1.93, 35.15], [-2.82, 6.6, 35.14], [-1.21, 4.27, 35.14], [-4.44, 6.61, 32.83], [-12.47, 8.94, 32.82], [-12.47, 4.28, 32.82], [-4.43, 1.95, 32.81], [-1.22, 4.29, 30.5], [-2.82, 6.63, 30.5], [-2.82, 1.96, 30.49], [-1.21, 8.96, 30.49], [-4.62, 2.0, 28.28], [-12.34, 4.38, 28.3], [-12.46, 8.92, 28.21], [-4.24, 6.62, 27.97], [-1.12, 9.07, 25.91], [-2.45, 2.05, 26.62], [-2.37, 6.57, 25.69], [-0.9, 4.19, 25.88]], "largest_force_eV_per_A": 0.047}, "run_times": ["structure search with the learned potential PET-MAD and D3 (152 atoms): 188 s on 16 vCPUs (AMD EPYC).", "r²SCAN+rVV10 potentials and edges of a bulk crystal in our DFT code, 2 runs (4 atoms): 4 to 5 s each on 16 vCPUs (AMD EPYC).", "HSE06 band edges of a bulk crystal in our DFT code (4 atoms): 21 s on 16 vCPUs (AMD EPYC).", "HSE06 band edges of a bulk crystal in our DFT code (4 atoms): 8 s on 16 vCPUs (AMD EPYC).", "r²SCAN+rVV10 relaxation of a slab in our DFT code, 3 runs (72 to 152 atoms): 130 to 1,099 s each on 16 vCPUs (AMD EPYC, Intel Xeon).", "r²SCAN+rVV10 single point of a slab in our DFT code, 3 runs (72 to 152 atoms): 48 to 233 s each on 16 vCPUs (AMD EPYC)."]}